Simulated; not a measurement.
{"series": "Wet etching by OH⁻, with 3 further water molecules: Ga(OH)₂(H₂O) bound to an element of group V", "what_changes": "the group that leaves", "about": "These values are gathered from the members' own records, and the series may have further members that aren't given here. A pair of members is compared in the methods that have both. The methods disagree on it if two put it in opposite orders, each by more than any stated margin, and it's otherwise too close to tell if one is within that margin. Signs are counted likewise. A percentage is null where the mean size is within the margin. Agreement between methods doesn't show that they're right.", "quantities": [{"quantity": "the free-energy barrier at 25 °C, in kJ/mol, as the largest rise from the separate reactants, their complex or an intermediate", "methods_and_checks": ["Each cluster is a free molecule, whose name gives the bond that breaks after a dash, or as atoms 1 and 2 of its SMILES, and one step's rate isn't a film's etch rate. The functionals' values are def2-TZVPD single points by PySCF 2.15.1, in SMD water unless another continuum is named, on B3LYP-D4's structures, which a learned potential proposed, and with B3LYP-D4's vibrations. Any CCSD(T) is Psi4 1.11's DLPNO, with MP2's correction to the basis limit and ωB97M-V's solvation. The separate reactants are the cluster alone, and the etchant with its waters, each at 1 mol/L but for water, which is pure. Every method's barrier is along the path whose top is the lowest found by ωB97M-V, though it may start from a minimum beside that path, and every method's highest free energy is on that same path, which needn't be the lowest by the other methods. These calculations missed their check against measurements. ωB97M-V's barriers are 13 kJ/mol (17%) off on average for molecules in water, and order 49 of 53 clearly different pairs rightly, but its differences are about as far off as the measured ones are large. Against films' etch rates it's 27 kJ/mol (30%) off for Si, Ge and their compounds, and 44 (54%) too low for metals' oxides. It orders only 24 of 35 clear pairs of films rightly, and wrongly makes nitride faster than silica in dilute HF, and Ge slower than Si in H₂O₂.", "A metal starts with at most four neighbours here, fewer than it has in many solids, and so may react far more easily than its film. Its levels include its uptake of water, which is taken to be fast, so they aren't like for like with a nonmetal's. It can take up only the case's own few waters, which it shares with any second metal, so it may still have too few.", "Water's own path also runs in such a bath, so a barrier above water's doesn't mean that this etchant slows the step."], "members": [{"member": "Ga(OH)₂(H₂O)–NH₂", "note": "Hydrolysis. The cluster's form has NH₃(Ga) and OH(Ga) in place of the named form's NH₂(Ga) and OH₂(Ga), since none was found that is clearly lower by ωB97M-V.", "ωB97M-V": 4.1, "PBE0-D3(BJ)": 5.8, "r²SCAN-D4": 8.5, "LC-ωPBE-D3(BJ)": 10.8, "ωB97M-V in C-PCM": 0.0}, {"member": "Ga(OH)₂(H₂O)–PH₂", "note": "Hydrolysis.", "ωB97M-V": 89.1, "PBE0-D3(BJ)": 89.0, "r²SCAN-D4": 87.4, "LC-ωPBE-D3(BJ)": 93.6, "CCSD(T)": 95.0, "ωB97M-V in C-PCM": 89.1}, {"member": "Ga(OH)₂(H₂O)–AsH₂", "note": "Hydrolysis.", "ωB97M-V": 82.7, "PBE0-D3(BJ)": 82.3, "r²SCAN-D4": 80.9, "LC-ωPBE-D3(BJ)": 85.3, "CCSD(T)": 88.5, "ωB97M-V in C-PCM": 78.7}, {"member": "Ga(OH)₂(H₂O)–SbH₂", "note": "Hydrolysis.", "ωB97M-V": 76.0, "PBE0-D3(BJ)": 75.5, "r²SCAN-D4": 75.3, "LC-ωPBE-D3(BJ)": 78.7, "ωB97M-V in C-PCM": 74.9}], "agreement": {"margin": 4.0, "all methods": {"on_each_member's_sign": {"agree": 3, "disagree": 0, "too_close_to_tell": 1}, "on_each_pair's_order": {"agree": 5, "disagree": 0, "too_close_to_tell": 1}}, "PBE0-D3(BJ) against ωB97M-V": {"on_each_member's_sign": {"agree": 4, "disagree": 0}, "on_each_pair's_order": {"agree": 6, "disagree": 0}, "mean_difference": 0.175, "mean_absolute_difference_as_percent_of_the_mean_size": 1.1, "mean_absolute_difference_in_changes_between_members_as_percent_of_their_mean_size": 2.6}, "r²SCAN-D4 against ωB97M-V": {"on_each_member's_sign": {"agree": 4, "disagree": 0}, "on_each_pair's_order": {"agree": 6, "disagree": 0}, "mean_difference": 0.05, "mean_absolute_difference_as_percent_of_the_mean_size": 3.4, "mean_absolute_difference_in_changes_between_members_as_percent_of_their_mean_size": 7.5}, "LC-ωPBE-D3(BJ) against ωB97M-V": {"on_each_member's_sign": {"agree": 4, "disagree": 0}, "on_each_pair's_order": {"agree": 6, "disagree": 0}, "mean_difference": 4.12, "mean_absolute_difference_as_percent_of_the_mean_size": 6.6, "mean_absolute_difference_in_changes_between_members_as_percent_of_their_mean_size": 5.4}, "ωB97M-V in C-PCM against ωB97M-V": {"on_each_member's_sign": {"agree": 3, "disagree": 0, "too_close_to_tell": 1}, "on_each_pair's_order": {"agree": 5, "disagree": 0, "too_close_to_tell": 1}, "mean_difference": -2.3, "mean_absolute_difference_as_percent_of_the_mean_size": 3.7, "mean_absolute_difference_in_changes_between_members_as_percent_of_their_mean_size": 5.8}, "CCSD(T) against ωB97M-V": {"on_each_member's_sign": {"agree": 2, "disagree": 0}, "on_each_pair's_order": {"agree": 1, "disagree": 0}, "mean_difference": 5.85, "mean_absolute_difference_as_percent_of_the_mean_size": 6.8, "mean_absolute_difference_in_changes_between_members_as_percent_of_their_mean_size": 1.6}}}, {"quantity": "the path's highest free energy above the separate reactants at 25 °C, in kJ/mol", "methods_and_checks": ["Each cluster is a free molecule, whose name gives the bond that breaks after a dash, or as atoms 1 and 2 of its SMILES, and one step's rate isn't a film's etch rate. The functionals' values are def2-TZVPD single points by PySCF 2.15.1, in SMD water unless another continuum is named, on B3LYP-D4's structures, which a learned potential proposed, and with B3LYP-D4's vibrations. Any CCSD(T) is Psi4 1.11's DLPNO, with MP2's correction to the basis limit and ωB97M-V's solvation. The separate reactants are the cluster alone, and the etchant with its waters, each at 1 mol/L but for water, which is pure. Every method's barrier is along the path whose top is the lowest found by ωB97M-V, though it may start from a minimum beside that path, and every method's highest free energy is on that same path, which needn't be the lowest by the other methods. These calculations missed their check against measurements. ωB97M-V's barriers are 13 kJ/mol (17%) off on average for molecules in water, and order 49 of 53 clearly different pairs rightly, but its differences are about as far off as the measured ones are large. Against films' etch rates it's 27 kJ/mol (30%) off for Si, Ge and their compounds, and 44 (54%) too low for metals' oxides. It orders only 24 of 35 clear pairs of films rightly, and wrongly makes nitride faster than silica in dilute HF, and Ge slower than Si in H₂O₂.", "A metal starts with at most four neighbours here, fewer than it has in many solids, and so may react far more easily than its film. Its levels include its uptake of water, which is taken to be fast, so they aren't like for like with a nonmetal's. It can take up only the case's own few waters, which it shares with any second metal, so it may still have too few.", "Water's own path also runs in such a bath, so a barrier above water's doesn't mean that this etchant slows the step."], "members": [{"member": "Ga(OH)₂(H₂O)–NH₂", "ωB97M-V": -1.2, "PBE0-D3(BJ)": 5.8, "r²SCAN-D4": -1.9, "LC-ωPBE-D3(BJ)": 10.8, "ωB97M-V in C-PCM": -11.2}, {"member": "Ga(OH)₂(H₂O)–PH₂", "ωB97M-V": 37.4, "PBE0-D3(BJ)": 35.9, "r²SCAN-D4": 29.8, "LC-ωPBE-D3(BJ)": 46.6, "CCSD(T)": 42.9, "ωB97M-V in C-PCM": 18.6}, {"member": "Ga(OH)₂(H₂O)–AsH₂", "ωB97M-V": 36.5, "PBE0-D3(BJ)": 34.8, "r²SCAN-D4": 28.8, "LC-ωPBE-D3(BJ)": 43.4, "CCSD(T)": 42.4, "ωB97M-V in C-PCM": 11.3}, {"member": "Ga(OH)₂(H₂O)–SbH₂", "ωB97M-V": 28.2, "PBE0-D3(BJ)": 26.2, "r²SCAN-D4": 21.5, "LC-ωPBE-D3(BJ)": 34.9, "ωB97M-V in C-PCM": 5.4}], "agreement": {"margin": 4.0, "all methods": {"on_each_member's_sign": {"agree": 3, "disagree": 1}, "on_each_pair's_order": {"agree": 5, "disagree": 0, "too_close_to_tell": 1}}, "PBE0-D3(BJ) against ωB97M-V": {"on_each_member's_sign": {"agree": 3, "disagree": 0, "too_close_to_tell": 1}, "on_each_pair's_order": {"agree": 5, "disagree": 0, "too_close_to_tell": 1}, "mean_difference": 0.45, "mean_absolute_difference_as_percent_of_the_mean_size": 11.8, "mean_absolute_difference_in_changes_between_members_as_percent_of_their_mean_size": 21.9}, "r²SCAN-D4 against ωB97M-V": {"on_each_member's_sign": {"agree": 3, "disagree": 0, "too_close_to_tell": 1}, "on_each_pair's_order": {"agree": 5, "disagree": 0, "too_close_to_tell": 1}, "mean_difference": -5.67, "mean_absolute_difference_as_percent_of_the_mean_size": 22.0, "mean_absolute_difference_in_changes_between_members_as_percent_of_their_mean_size": 17.6}, "LC-ωPBE-D3(BJ) against ωB97M-V": {"on_each_member's_sign": {"agree": 3, "disagree": 0, "too_close_to_tell": 1}, "on_each_pair's_order": {"agree": 5, "disagree": 0, "too_close_to_tell": 1}, "mean_difference": 8.7, "mean_absolute_difference_as_percent_of_the_mean_size": 33.7, "mean_absolute_difference_in_changes_between_members_as_percent_of_their_mean_size": 14.7}, "ωB97M-V in C-PCM against ωB97M-V": {"on_each_member's_sign": {"agree": 3, "disagree": 0, "too_close_to_tell": 1}, "on_each_pair's_order": {"agree": 5, "disagree": 0, "too_close_to_tell": 1}, "mean_difference": -19.2, "mean_absolute_difference_as_percent_of_the_mean_size": 74.3, "mean_absolute_difference_in_changes_between_members_as_percent_of_their_mean_size": 40.0}, "CCSD(T) against ωB97M-V": {"on_each_member's_sign": {"agree": 2, "disagree": 0}, "on_each_pair's_order": {"agree": 0, "disagree": 0, "too_close_to_tell": 1}, "mean_difference": 5.7, "mean_absolute_difference_as_percent_of_the_mean_size": 15.4, "mean_absolute_difference_in_changes_between_members_as_percent_of_their_mean_size": null}}}]}